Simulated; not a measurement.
{"formula": "Ti2Pd3Au", "space_group": "P4mm", "property": "orbital make-up of the electronic states", "method": {"name": "r²SCAN, with Löwdin's projections of the states", "program": "our DFT code", "known_error": "In our tests on 61 crystals, our DFT code and VASP agreed within 0.05 eV on a centre and 1 point on a share nine times in ten, but another choice of orbitals often changes a share by 10 to 60% of itself, and typically moves a centre by 0.1 eV, or by 0.3 for an early metal's d and 0.7 for a metal's p."}, "notes": ["Our DFT code projects the states on free atoms' orbitals, made orthogonal by Löwdin's method, and our own script averages over energy, so counts and shares are approximate.", "A shell's centre is the mean energy of the middle 80% of its filled states, over all its element's atoms, and its marks are the means around their 10% and 90% points. Its count includes its share of the bonds, so a formally empty shell has one too.", "Energies are from the Fermi level, and states are counted down to −12 eV, or −17 for Ti 3d. A shell may have gaps between its marks, so its centre is a mean and needn't be a level. Weight in a distant band can pull a mark far out, and the centre too.", "Densities of states are of both spins, and are converged to about 5%, except beside narrow peaks and in dips. Those at the Fermi level are averaged over about 0.1 eV, so beside a steep edge they take in its tail.", "The rest of the states lies in shells that aren't named, such as most elements' outer s, or in no orbital, as between the atoms. Most metals' empty p shells aren't projected on, so their neighbours' counts and shares take in part of that weight.", "These states are calculated without spin–orbit coupling, which would split Au 5d."], "structure": {"cell": {"a": 3.307, "c": 8.557}, "sites": [["Ti", "1a", 0, 0, 0], ["Ti", "1b", 0.5, 0.5, 0.4849], ["Pd", "1a", 0, 0, 0.3285], ["Pd", "1a", 0, 0, 0.6448], ["Pd", "1b", 0.5, 0.5, 0.1487], ["Au", "1b", 0.5, 0.5, 0.8274]], "relaxed_in": "r²SCAN", "starting_structure": "a guess, made by putting other elements into another crystal's structure, and relaxing or resizing it with learned potentials"}, "values": {"filled_shells": {"Ti 3d": {"electrons_per_atom": 2.7, "centre_eV": -2.21, "lower_mark_eV": -5.2, "upper_mark_eV": -0.4}, "Pd 4d": {"electrons_per_atom": 9.3, "centre_eV": -3.28, "lower_mark_eV": -5.0, "upper_mark_eV": -1.6}, "Au 5d": {"electrons_per_atom": 9.6, "centre_eV": -5.12, "lower_mark_eV": -6.2, "upper_mark_eV": -2.8}}, "states_at_the_fermi_level_per_eV_per_atom": 0.35, "mean_states_per_eV_per_atom_in_ranges_from_the_fermi_level": {"−1.5 to 0 eV": 0.65, "−0.3 to 0 eV": 0.42, "0 to 0.3 eV": 0.41, "0 to 1.5 eV": 0.94}, "shares_at_the_fermi_level_percent": {"Ti 3d": 53, "Pd 4d": 13, "Au 5d": 2, "the rest": 32}, "states_at_the_fermi_level_per_eV_per_atom_of_its_element": {"Ti 3d": 0.56, "Pd 4d": 0.094, "Au 5d": 0.036}}, "ground_state": {"method": "r²SCAN", "program": "our DFT code", "energy_above_hull_meV_per_atom": 0, "magnetic_order": "none"}, "notes_on_the_results": {"notes": ["Within 1.5 eV of the Fermi level the density of states, per eV and atom and averaged over about 0.1 eV, is highest (2.32) at the upper end of that range. Within 1.5 eV of the Fermi level it is lowest (0.35) at the Fermi level."]}, "run_times": {"this_property": ["Our DFT code, r²SCAN single point with density of states (6 atoms, 484 k-points, 3,200-point k-mesh for the density of states): 61 s on 4 vCPUs (AMD EPYC)."]}}